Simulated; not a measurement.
{"material": "P-3m1 SbTe(0001) on Pcca BiGaO₃(010)", "family": "junctions of semiconductors and insulators", "design": {"substrate": "BiGaO3", "film": "SbTe", "fit": 1}, "method": "Our DFT code. r²SCAN+rVV10 with PAW at 480 eV and a dipole correction, on two stoichiometric slabs that meet at one interface, in vacuum. A metal's slab is about 12 Å thick, and another's about 18 to 22 Å, or less in the densest crystals. The learned potential PET-MAD, with D3, thins the strained film, relaxes each slab's far face, and searches the placings of a few stored endings. It moves a magnetic metal, and some other magnets, only as a whole, and those thin as a usual metal does. For up to three pairs of endings, DFT then relaxes up to 6 Å on each side of the interface, with the rest of the film rigid, and the same atoms of each slab alone. The values are those of the pair with the highest work of separation less the cost of its two cuts, which is the potential's less what the bare slabs gain in DFT. Band edges are the unstrained bulk crystals' in HSE06, plus spin–orbit shifts from r²SCAN in VASP where an element is as heavy as Cu (in a magnet, only with Se, Br, Te or I). They are lined up by the atoms' potentials in each slab's middle, and followed to the interface along any field there. Where a metal's carriers enter r²SCAN's own bands, they are read just behind the relaxed atoms. The crystals were relaxed once beforehand in VASP's r²SCAN+rVV10, and PET-MAD ranked their faces.", "check_against_measurements": {"summary": "The valence offsets were compared with published measurements on 103 pairs, whatever face was measured, and the conduction offsets on 40, many of them derived from measured gaps. They were 0.91 and 0.93 eV off (root mean square). Half of the valence offsets were within 0.38 eV, but 19 missed by over 1 eV, and the worst by 3.9 eV. Sorted afterwards, those with a face that is said to be made neutral by a partly filled plane, or with a warning of a field, did no better than predicting no change, and those with a gap of over 6 eV were about 1.2 eV off. The work and the dipole are unchecked. About a fifth of the library was added after this comparison: most of its magnets, ordered alloys and semimetals, every crystal of over 24 atoms, and those with Pr, Nd or a noble gas.", "properties": {"valence offset": {"bar": "missed, with a mean error in a change of 0.92 eV, against a bar of 0.35 and 1.76 for predicting no change", "least_change_taken_as_resolved": "0.95 eV"}, "conduction offset": {"bar": "missed, with a mean error in a change of 0.70 eV, against a bar of 0.35 and 1.42 for predicting no change", "least_change_taken_as_resolved": "0.95 eV"}}}, "no_result": "The band edges of bulk SbTe couldn't be calculated, so no DFT was run on the interface. The electrons did not reach self-consistency.", "run_times": ["r²SCAN+rVV10 potentials and edges of a bulk crystal in our DFT code, 2 runs (12 to 20 atoms): 6 to 7 s each on 16 vCPUs (AMD EPYC).", "HSE06 band edges of a bulk crystal in our DFT code (20 atoms): 26 s on 60 vCPUs (AMD EPYC).", "HSE06 band edges of a bulk crystal in our DFT code (12 atoms): 38 s on 16 vCPUs (AMD EPYC).", "structure search with the learned potential PET-MAD and D3 (244 atoms): 470 s on 16 vCPUs (Intel Xeon)."]}